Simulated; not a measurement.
{"series": "Single impacts of an atom at 5 eV on a rearranged form of amorphous Si₃N₄ with F and NH, along the normal, aimed at a point 0.1 Å from the highest Si atom", "what_changes": "the projectile", "about": "These values are gathered from the members' own records, and the series may have further members that aren't given here. A pair of members is compared in the methods that have both. The methods disagree on it if two put it in opposite orders, each by more than any stated margin, and it's otherwise too close to tell if one is within that margin. Signs are counted likewise. A percentage is null where the mean size is within the margin. Agreement between methods doesn't show that they're right.", "quantities": [{"quantity": "the share of its energy that the projectile takes away, in %", "methods_and_checks": ["Each value is from one trajectory of a neutral atom into a slab at rest, by Born–Oppenheimer dynamics in VASP in the functional that is named. It hasn't been checked against measurements. The periodic cells are small, which can change what leaves and the damage. Such cells were tested against much larger ones with Ar, on a learned potential. Where either cell lost an atom off its top, both lost as many in about 70%. The counts of broken bonds differed by 28% of their mean. Bonds are judged by distance."], "members": [{"member": "H", "note": "In r²SCAN: The H is reflected, and keeps 3.37 eV (67.4% of its energy). Nothing else leaves within 116 fs. No bond is left broken or new. Its own record lists a doubt.", "r²SCAN": 67.4}, {"member": "O", "note": "In r²SCAN: The O stays, and once relaxed lies 0.1 Å above the host's top, bonded to 1 Si and 1 N (1.44 to 1.63 Å). Nothing leaves within 279 fs. Once relaxed, atoms of the slab that have moved by over 1 Å: none. The furthest move is 0.86 Å. Bonds between its remaining atoms that are broken: 1 Si–N. New ones: none. Its own record lists a doubt.", "r²SCAN": 0.0}, {"member": "Cl", "note": "In r²SCAN: The Cl is reflected, and keeps 0.20 eV (4.0% of its energy). Nothing else leaves within 427 fs. No bond is left broken or new. Its own record lists a doubt.", "r²SCAN": 4.0}]}, {"quantity": "the projectile's greatest depth beneath the host's highest atom, in Å", "methods_and_checks": ["Each value is from one trajectory of a neutral atom into a slab at rest, by Born–Oppenheimer dynamics in VASP in the functional that is named. It hasn't been checked against measurements."], "members": [{"member": "H", "note": "Its own record lists a doubt.", "r²SCAN": -0.46}, {"member": "O", "note": "Its own record lists a doubt.", "r²SCAN": 0.1}, {"member": "Cl", "note": "Its own record lists a doubt.", "r²SCAN": -0.73}]}, {"quantity": "the greatest kinetic energy of any of the slab's atoms, in eV", "methods_and_checks": ["Each value is from one trajectory of a neutral atom into a slab at rest, by Born–Oppenheimer dynamics in VASP in the functional that is named. It hasn't been checked against measurements."], "members": [{"member": "H", "note": "Its own record lists a doubt.", "r²SCAN": 0.7}, {"member": "O", "note": "Its own record lists a doubt.", "r²SCAN": 1.75}, {"member": "Cl", "note": "Its own record lists a doubt.", "r²SCAN": 2.32}]}, {"quantity": "the potential energy at the step with the greatest force on the projectile, in eV", "methods_and_checks": ["Single points in VASP on structures from one r²SCAN trajectory for each member, counted from the slab at rest and the projectile far away. All the methods share those structures, and what an impact leaves is partly chance, so their agreement doesn't make a jump between members a trend. No such energy has been checked against a measurement."], "members": [{"member": "H", "note": "Its own record lists a doubt.", "r²SCAN": 3.85, "r²SCAN+rVV10": 3.78, "PBEsol": 3.44, "RPBE": 3.91}, {"member": "O", "note": "Its own record lists a doubt.", "r²SCAN": 2.13, "r²SCAN+rVV10": 2.0, "PBEsol": 0.99, "RPBE": 2.34}, {"member": "Cl", "note": "Its own record lists a doubt.", "r²SCAN": 1.72, "r²SCAN+rVV10": 1.62, "PBEsol": 1.45, "RPBE": 1.97}], "agreement": {"margin": 0.2, "all methods": {"on_each_member's_sign": {"agree": 3, "disagree": 0}, "on_each_pair's_order": {"agree": 2, "disagree": 1}}, "r²SCAN+rVV10 against r²SCAN": {"on_each_member's_sign": {"agree": 3, "disagree": 0}, "on_each_pair's_order": {"agree": 3, "disagree": 0}, "mean_difference": -0.1, "mean_absolute_difference_as_percent_of_the_mean_size": 3.9, "mean_absolute_difference_in_changes_between_members_as_percent_of_their_mean_size": 2.8}, "PBEsol against r²SCAN": {"on_each_member's_sign": {"agree": 3, "disagree": 0}, "on_each_pair's_order": {"agree": 2, "disagree": 1}, "mean_difference": -0.607, "mean_absolute_difference_as_percent_of_the_mean_size": 23.6, "mean_absolute_difference_in_changes_between_members_as_percent_of_their_mean_size": 40.8}, "RPBE against r²SCAN": {"on_each_member's_sign": {"agree": 3, "disagree": 0}, "on_each_pair's_order": {"agree": 3, "disagree": 0}, "mean_difference": 0.173, "mean_absolute_difference_as_percent_of_the_mean_size": 6.8, "mean_absolute_difference_in_changes_between_members_as_percent_of_their_mean_size": 8.9}}}]}